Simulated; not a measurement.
{"formula": "ZnAu2(SO4)4", "space_group": "Fdd2", "property": "Bader charges", "method": {"name": "r²SCAN, with Bader's analysis of the density", "program": "our DFT code", "known_error": "In our tests on over 100 crystals, our DFT code's and VASP's mean charges of an element differed by 0.01 e in the median, and by about 0.3 e at most, in perchlorates, where our DFT code's match a calculation with all the electrons."}, "notes": ["Sites are numbered by element in the order of the structure's list, and are given only where an element's atoms differ by 0.05 e or more.", "A Bader charge is not an oxidation state: in a salt it's usually smaller, and in an alloy it also counts how the atoms share the space.", "Our own script averages the atoms' charges, and gives any maximum of the density on a bond between two like atoms of a non-metal or metalloid to those atoms.", "The values leave out spin–orbit coupling.", "The remaining notes are on the crystal's structure and ground state.", "The gap of an oxide of Zn, Cd, In or tetravalent Sn in r²SCAN is often half the real one."], "structure": {"cell": {"a": 14.505, "b": 16.762, "c": 10.356}, "sites": [["Zn", "8a", 0, 0, -0.002], ["Au", "16b", 0.0928, 0.1229, 0.5503], ["S", "16b", 0.0554, 0.1277, 0.2598], ["S", "16b", 0.1145, 0.3794, 0.0952], ["O", "16b", 0.0305, 0.3252, 0.0723], ["O", "16b", 0.0319, 0.3234, 0.7772], ["O", "16b", 0.0508, 0.0746, 0.1503], ["O", "16b", 0.0592, 0.075, 0.8675], ["O", "16b", 0.0649, 0.0736, 0.3773], ["O", "16b", 0.0975, 0.44, 0.189], ["O", "16b", 0.1204, 0.1744, 0.7183], ["O", "16b", 0.1213, 0.4359, 0.5063]], "relaxed_in": "r²SCAN", "starting_structure": "a guess, made by putting other elements into another crystal's structure, and relaxing or resizing it with learned potentials"}, "values": {"mean_charges_e": {"Zn": 1.58, "Au": 1.33, "S": 4.05, "O": -1.28}, "charges_of_unlike_sites_e": {"O1": -1.16, "O2": -1.2, "O3": -1.39, "O4": -1.37, "O5": -1.2, "O6": -1.34, "O7": -1.17, "O8": -1.39}, "mean_basin_volumes_Å3": {"Zn": 8.6, "Au": 19.2, "S": 3.6, "O": 15.0}}, "ground_state": {"method": "r²SCAN", "program": "our DFT code", "energy_above_hull_meV_per_atom": 0, "magnetic_order": "none"}, "notes_on_the_results": {"notes": ["The basins leave out 4% of the cell, where the density is under 0.001 electrons per bohr³."]}, "run_times": {"this_property": ["Our DFT code, r²SCAN single point with Bader charges (46 atoms, 75 k-points): 53 s on 16 vCPUs (AMD EPYC)."]}}